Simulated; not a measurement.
{"property": "nucleation of a metal on a surface: a small cluster, flat against heaped", "metal": "Pt", "atoms": 5, "substrate": "bare TaC(100)", "series": ["Pt clusters on bare TaC(100), by the number of atoms", "Clusters of 5 atoms on bare TaC(100), by the metal", "Clusters of 5 Pt atoms, by the substrate"], "slab": "The slab was cut from the bulk crystal, with 4 atomic layers. The lowest 2 are held at the bulk's places. Its cell has 104 atoms. ", "method": "Plane-wave PAW DFT, with a dipole correction, a 3×3 k-mesh and 0.15 eV of Gaussian smearing, from which the energies are extrapolated to none. r²SCAN+rVV10 (cutoff 570 eV) chose the structures. RPBE (420 eV) and PBEsol (420 eV) relaxed those again wherever they give a value, with no wider search. All are on r²SCAN+rVV10's lattice. In the DFT code each final energy had a search for lower electronic states with collinear spins, which doesn't try every magnetic order. There is no spin–orbit, zero-point or thermal term, and no vibrations were calculated. The free atom is in each method's lowest state, which needn't be the real atom's.", "search": "The learned potentials PET-MAD-S v1.6.0 and PET-OMat-S v1.0.0 (with D3) and a third one relaxed 470 random, grown and altered starts, and any that split or came within 4.3 Å of its periodic image was dropped. r²SCAN+rVV10 at 450 eV on a 2×2 k-mesh shifted off Γ began to relax 23 of their low structures, and went on with 6, of which 3 had the full settings. A potential also chose some of the relaxations' steps, but every structure here ends on DFT's own forces (at most 0.06 eV/Å, or 0.08 in the other relaxed methods).", "definitions": "A cluster is heaped if an atom sits on top of others, or stands over 1.2 Å above one and clearly further from the slab, so an upright one counts. Any other is called flat, and can be tilted, puckered or even three-dimensional. Either may be a saddle. One under which a bond of the slab has parted counts apart, as reacted. Reactions, alloying and defects weren't searched for. But for their difference, the energies are of the lower of flat and heaped, and a positive binding is a gain.", "known_errors": "This method missed our own marks against measurements. In r²SCAN+rVV10, dimers' binding on metals had a median error of 47% (0.09 eV; always guessing the measured median gives 34%), too strong in 6 of 14, with the right sign in 10 of 11 changes over 0.1 eV. Lone atoms' binding, nearly all on metals, had a median error of 26% (0.53 eV; always guessing the measured median gives 15%), too strong in 21 of 26, with the right sign in 48 of 62 changes over 0.1 eV. Whether the flat cluster of six is the lower gave the observed wetting in 50 of 59 pairs, and wrongly said 'wets' in 9 and 'does not wet' in 0, while guessing that metals alone are wetted gets 50. No nitride, silica or passivated face was among these. A search of twice the effort from another seed, on 25 random pairs of this sort, ended over 0.1 eV lower for 8 of 129 structures and as much higher for 1 (by at most 1.2 eV, or 11% of that one's binding against free atoms). It found 6 forms that the first hadn't, and missed 3. With a denser mesh (and a metal one layer thicker) or a wider sheet, the binding per atom of 12 clusters of four against free atoms moved by at most 0.09 eV (2%). Heaped less flat moved by at most 0.11 eV (10% of its mean size), but for one case whose new search missed the lowest heap, by 2.0 eV.", "doubts": ["Some of these results are doubtful; see the notes after them."], "energies_eV": {"heaped less flat, for the whole cluster (positive if flat is lower)": {"r²SCAN+rVV10": -0.28, "RPBE": -0.47, "PBEsol": -0.2}, "binding per atom, against lone adatoms": {"r²SCAN+rVV10": 0.58, "RPBE": 0.45, "PBEsol": 0.61}, "binding of the last atom, against a lone adatom": {"r²SCAN+rVV10": 0.84, "RPBE": 0.58, "PBEsol": 0.87}, "energy per atom over the bulk metal": {"r²SCAN+rVV10": 0.46, "RPBE": 0.23, "PBEsol": 0.41}, "binding per atom, against free atoms": {"r²SCAN+rVV10": 5.65, "RPBE": 4.6, "PBEsol": 6.0}, "binding against two clusters, of 3 and 2 atoms": {"r²SCAN+rVV10": 0.79, "RPBE": 0.73, "PBEsol": 0.76}}, "agreement_on_the_sign": {"heaped less flat, for the whole cluster (positive if flat is lower)": "all 3 methods agree", "binding per atom, against lone adatoms": "all 3 methods agree"}, "structures_in_r²SCAN+rVV10": {"surface_cell_ang": [[11.35, 0.0], [0.0, 11.35]], "flat": {"shape": "planar", "raised_atoms": 0, "distances_between_neighbours_ang": [2.67, 2.71, 2.78, 2.79, 2.79], "each_atom's_nearest_in_the_slab_ang": ["C 1.98", "C 1.98", "C 2.01", "C 2.00", "C 1.95"], "heights_over_the_clean_slab's_highest_atom_but_H_ang": [1.79, 1.84, 1.84, 1.83, 1.78], "largest_move_of_a_slab_atom_but_H_ang": 0.16, "bader_charge_e": -2.12, "atoms'_Hirshfeld_moments_muB": [0.0, 0.0, 0.0, 0.0, 0.0], "moment_of_the_cell_muB": 0.0, "work_function_eV": 4.41, "binding_within_the_cluster_lifted_off_and_frozen_eV": 11.32, "binding_of_that_frozen_cluster_to_the_slab_eV": 16.65, "distance_to_its_periodic_image_ang": 5.0, "atoms_from_its_middle_ang": ["Pt -0.82 -3.47 -0.03", "Pt 0.59 -1.20 0.02", "Pt 1.95 1.14 0.02", "Pt -1.58 0.57 0.01", "Pt -0.15 2.96 -0.04"], "nearest_slab_atoms_ang": ["C -0.25 3.18 -1.97", "C -1.16 -3.89 -1.94", "C 0.65 -1.23 -1.96", "C -2.04 0.52 -1.93", "C 2.43 1.42 -1.90", "Ta 0.20 0.97 -1.90", "Ta -1.65 -1.67 -1.87", "Ta 1.16 -3.44 -1.91", "Ta 2.90 -0.82 -1.92", "Ta 2.02 3.66 -1.94", "Ta -2.51 2.75 -1.93", "Ta -0.69 5.33 -1.90", "Ta -3.35 -4.31 -1.98", "Ta -4.22 0.08 -1.98", "Ta 4.59 1.84 -1.98"]}, "heaped": {"shape": "three-dimensional", "raised_atoms": 1, "distances_between_neighbours_ang": [2.67, 2.67, 2.67, 2.67, 2.84, 2.84, 2.84, 2.84], "each_atom's_nearest_in_the_slab_ang": ["C 1.98", "Ta 3.64", "C 1.98", "C 1.98", "C 1.98"], "heights_over_the_clean_slab's_highest_atom_but_H_ang": [1.79, 3.55, 1.79, 1.79, 1.79], "largest_move_of_a_slab_atom_but_H_ang": 0.17, "bader_charge_e": -1.83, "atoms'_Hirshfeld_moments_muB": [0.0, 0.0, 0.0, 0.0, 0.0], "moment_of_the_cell_muB": 0.0, "work_function_eV": 4.31, "binding_within_the_cluster_lifted_off_and_frozen_eV": 13.98, "binding_of_that_frozen_cluster_to_the_slab_eV": 14.27, "distance_to_its_periodic_image_ang": 7.5, "atoms_from_its_middle_ang": ["Pt -1.97 -0.41 -0.35", "Pt 0.00 0.00 1.40", "Pt 0.40 -1.97 -0.35", "Pt -0.40 1.97 -0.35", "Pt 1.97 0.40 -0.35"], "nearest_slab_atoms_ang": ["C 2.21 0.44 -2.31", "C -0.44 2.21 -2.31", "C -2.22 -0.44 -2.31", "C 0.44 -2.22 -2.31", "Ta 0.00 0.00 -2.24", "Ta 2.70 -1.80 -2.25", "Ta 1.80 2.70 -2.25", "Ta -1.80 -2.70 -2.25", "Ta -2.70 1.80 -2.25", "Ta 4.39 0.88 -2.27", "Ta -0.88 4.39 -2.27", "Ta 0.88 -4.39 -2.27", "Ta -4.40 -0.88 -2.27"]}}, "lone_adatom": {"binding_against_the_free_atom_eV": {"r²SCAN+rVV10": 5.07, "RPBE": 4.15, "PBEsol": 5.4}, "in_r²SCAN+rVV10": {"each_atom's_nearest_in_the_slab_ang": ["C 1.98"], "heights_over_the_clean_slab's_highest_atom_but_H_ang": [1.79], "largest_move_of_a_slab_atom_but_H_ang": 0.13, "bader_charge_e": -0.59, "atoms'_Hirshfeld_moments_muB": [0.0], "moment_of_the_cell_muB": 0.0, "work_function_eV": 3.77}}, "free_atom's_unpaired_electrons": {"r²SCAN+rVV10": 2.0, "RPBE": 2.0, "PBEsol": 2.0}, "bulk_metal_cohesive_energy_eV": {"r²SCAN+rVV10": 6.11, "RPBE": 4.83, "PBEsol": 6.41}, "clean_slab_in_r²SCAN+rVV10": {"work_function_eV": 3.57}, "other_runs": "Those of the lone adatom, the clean slab and the other references are in this pair's record of two atoms, and each smaller cluster's in its own.", "notes_on_the_results": {"doubts": ["With 5 Pt a learned potential gave a lower structure that came too near its periodic image, such as an endless chain, so a larger cell may hold a lower and longer shape.", "The program questioned the state or energy of the free atom in PBEsol (fractionally_occupied_shell)."]}, "run_times": ["relaxations with a learned potential, and not DFT, 5 runs (109 atoms): 1 to 15 s each on one shared H100.", "search for a cluster's structures on the learned potential PET-MAD-S v1.6.0 (109 atoms): 427 s on 8 vCPUs (AMD EPYC).", "search for a cluster's structures on the learned potential PET-OMat-S v1.0.0 (109 atoms): 246 s on 8 vCPUs (Intel Xeon).", "r²SCAN+rVV10 points of a first look at a cluster, in the DFT code, 12 runs (109 atoms): 147 to 554 s each on 8 vCPUs (AMD EPYC, AMD EPYC 9755, Intel Xeon).", "r²SCAN+rVV10 points of a first look at a cluster (first steps chosen on PET-MAD-S v1.6.0, corrected to them), in the DFT code, 7 runs (109 atoms): 192 to 414 s each on 8 vCPUs (AMD EPYC, AMD EPYC 9755, Intel Xeon).", "r²SCAN+rVV10 points of a first look at a cluster (first steps chosen on PET-OMat-S v1.0.0, corrected to them), in the DFT code, 4 runs (109 atoms): 233 to 360 s each on 8 vCPUs (AMD EPYC, AMD EPYC 9755).", "r²SCAN+rVV10 points that relax a cluster (first steps chosen on PET-MAD-S v1.6.0, corrected to them), in the DFT code, 2 runs (109 atoms): 606 to 959 s each on 8 vCPUs (Intel Xeon).", "r²SCAN+rVV10 points that relax a cluster (first steps chosen on PET-OMat-S v1.0.0, corrected to them), in the DFT code (109 atoms): 1,743 s on 8 vCPUs (Intel Xeon).", "r²SCAN+rVV10 points that relax a cluster, with the search for lower states, in the DFT code (109 atoms): 1,059 s on 32 vCPUs (AMD EPYC).", "r²SCAN+rVV10 points that relax a cluster, with the search for lower states (first steps chosen on PET-OMat-S v1.0.0, corrected to them), in the DFT code, 2 runs (109 atoms): 1,153 to 1,337 s each on 32 vCPUs (AMD EPYC, AMD EPYC 9755).", "RPBE points that relax a cluster, with the search for lower states, in the DFT code (109 atoms): 440 s on 32 vCPUs (Intel Xeon).", "PBEsol points that relax a cluster, with the search for lower states, in the DFT code (109 atoms): 511 s on 32 vCPUs (Intel Xeon).", "r²SCAN+rVV10 single points of a cluster lifted off its slab, with the search for lower states, in the DFT code, 2 runs (5 atoms): 294 to 866 s each on 8 vCPUs (AMD EPYC, Intel Xeon).", "RPBE points that relax a cluster, with the search for lower states (first steps chosen on PET-OMat-S v1.0.0, corrected to them), in the DFT code (109 atoms): 523 s on 32 vCPUs (AMD EPYC 9755).", "PBEsol points that relax a cluster, with the search for lower states (first steps chosen on PET-OMat-S v1.0.0, corrected to them), in the DFT code (109 atoms): 507 s on 32 vCPUs (AMD EPYC 9755)."]}